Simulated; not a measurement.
{"reaction": "WO2ClF + HF → WO2F2 + HCl", "what": "Protolysis in the gas: the F of HF takes the place of Cl on W, and that leaves with its H.", "about": "One reaction of two uncharged molecules in the gas. The first is a precursor for atomic layer or chemical vapour deposition, a fragment of one or the product of its earlier exchanges, and the other a co-reactant, etchant, by-product or radical that it may meet. Such reactions run where doses overlap, and are only analogues of those on a surface. The reaction was listed by rule, so the same pair may react faster in another way, and its molecules may never have been made. Each is taken as a monomer, though some, such as BH3 and many of Al's, dimerise. Formulas show which atoms are joined, and no multiple bonds.", "method": {"program": "PySCF 2.15.1, in Gaussian basis sets with density fitting. Elements beyond Kr have scalar-relativistic core potentials, and lighter ones no relativity.", "search": "The learned potential OrbMol-v2 searched each molecule's shapes, conformers and spins. It sought the path from random guesses with the bonds half made, and by drawing the free molecules together, and followed each saddle down on both sides. Isomers of one complex are taken to interconvert freely.", "structures": "The lowest few forms of each molecule and the lowest path's saddles were relaxed in ωB97X-D3(BJ), in def2-TZVP with def2-SVP on C and H. So were that path's intermediates, and the reactants' complex and the deepest one where the potential binds them by over 34 kJ/mol, in one whole spin. That functional also gave the harmonic vibrations (by finite differences), the dipoles, the Mayer bond orders and the Hirshfeld charges, whose free atoms are spherical, spin-restricted Hartree–Fock ones.", "energies": "Single points on those structures in def2-TZVPD, with no counterpoise correction. ωB97M-V is the main method, and each molecule has the spin that is lowest in it. Open shells are unrestricted, and so is a singlet saddle, pair's complex or molecule with a partly filled d shell, where ωB97X-D3(BJ) finds that lower. Those states were tested for stability only in that functional, from which the others start. The d⁰ molecules of Cr, Ru and Os were tested too, unless a doubt says otherwise, but are taken as open shells only where all four functionals prefer that by 8 kJ/mol or more, since exact exchange favours it. Other singlet molecules are restricted and untested. r²SCAN has no exact exchange, and usually puts barriers too low. Spin–orbit coupling is left out, but for the levels of free O, OH and halogen atoms, which are from separate first-order PBE0 runs in our DFT code.", "CCSD(T)": "On restricted Hartree–Fock orbitals with a frozen core, in def2-TZVPP, plus MP2's change on going to def2-QZVPP. It isn't extrapolated to a complete basis. Transition metals' outer s and p shells, and the d shells of Ga to Br and In to I, are correlated in these valence bases with no counterpoise correction, which overbinds their saddles and complexes (by up to 26 kJ/mol, or 39%, in a few tests in MP2).", "thermal_terms": "Ideal gases at 1 bar, of rigid rotors with unscaled harmonic vibrations, each in one conformer. The entropy of modes under about 100 cm⁻¹ is damped by Grimme's formula. All the methods share these terms.", "rates": "Transition-state theory from the free reactants over each saddle, with Eckart's tunnelling. That is in series with their meeting, as hard spheres 5 Å across, and with the products' parting, by detailed balance with such a meeting (or for a single product, with its falling apart at kT/h). They're forward rates, in the limit of high pressure, with any complex in a steady state. An error of 10 kJ/mol changes one eightfold at 300 °C. The shared entropies' error can be tenfold too, and isn't in the spread."}, "known_errors": ["Against measurements on small molecules, ωB97M-V missed three of our five marks. Its reaction enthalpies are off by 7 kJ/mol on average (8%) in 27 cases with no transition metal, which passed, and by 20 (24%) in 14 with one, which missed. Its 16 rates of abstraction are off threefold on average, which passed. Its 12 other rates are off twentyfold, and their changes between like cases by 106%, which missed. The worst are its only two of transition metals: Ti(NMe2)4 with NH3 is ten million times too slow, for no known reason, and Fe(CO)4 with H2, which changes spin, 20,000 times too fast. Its 20 activation energies are off by 7 kJ/mol (42%), which missed. In that order CCSD(T), which lacks that Ti case, is off by 6%, 16%, elevenfold, eightfold and 21%. Four more cases have no calculated rate. Nearly all the rates are of silanes and germanes, and none is of Mo, W, Ru, Rh or Ir, nor of an exchange between centres, a silylation, an addition to an oxo or a transfer of O.", "In 47 random cases with a rate, most of them small, a separate search from other random starts gave one over ten times higher in 1 (2%), by 300,000 times, and over ten times lower in 2.", "DFT refines only the potential's lowest saddle for a stage, unless that fails. "], "molecules": {"WO2ClF": {"spin": "singlet", "reacting_bonds": ["W–Cl 2.25 Å, order 1.09"], "charges_e": ["W +0.89"], "dipole_D": 1.78, "symmetry_number": 1}, "HF": {"spin": "singlet", "reacting_bonds": ["H–F 0.93 Å, order 0.97"], "dipole_D": 1.9, "symmetry_number": 1}, "WO2F2": {"spin": "singlet", "reacting_bonds": ["W–F 1.85 Å, order 0.96"], "charges_e": ["W +1.00"], "dipole_D": 1.66, "symmetry_number": 2}, "HCl": {"spin": "singlet", "reacting_bonds": ["H–Cl 1.28 Å, order 0.99"], "dipole_D": 1.26, "symmetry_number": 1}}, "reaction_enthalpy_at_298_K_kJ_mol": {"ωB97M-V": -6.2, "PW6B95-D3(BJ)": -0.9, "PBE0-D3(BJ)": 1.4, "r²SCAN-D4": -6.6, "CCSD(T)": 1.7, "range": "8.3 kJ/mol, of values near zero", "signs": "too near zero to tell"}, "of_which_zero_point_kJ_mol": -4.2, "reaction_entropy_at_298_K_J_mol_K": -3.9, "ωB97M-V_reaction_free_energy_at_1_bar_kJ_mol": {"100 °C": -4.8, "200 °C": -4.4, "300 °C": -3.9, "400 °C": -3.5}, "paths": [{"whole_spin": "singlet", "tries": 192, "path": "The lowest found. A lower one may exist.", "stages": [{"saddle_between": "the reactants' complex and the products' complex, by descents in DFT", "imaginary_mode_cm-1": "565i", "enthalpy_over_the_free_reactants_at_298_K_kJ_mol": {"ωB97M-V": 27.8, "PW6B95-D3(BJ)": 32.2, "PBE0-D3(BJ)": 27.2, "r²SCAN-D4": 12.1, "CCSD(T)": 32.5, "range": "20.4 kJ/mol, 77% of their mean size", "signs": "agree"}, "of_which_zero_point_kJ_mol": -3.3, "entropy_at_298_K_J_mol_K": -149.5, "parting": ["W–Cl 2.58 Å, order 0.51", "H–F 1.24 Å, order 0.34"], "forming": ["W–F 2.04 Å, order 0.56", "H–Cl 1.48 Å, order 0.60"], "charge_on_the_first_reactants_atoms_e": 0.01, "structure_Å": "W 0.00 0.00 0.00; Cl -2.46 0.57 -0.53; F -0.16 -0.93 -1.60; O 1.32 1.01 -0.29; O 0.51 -1.20 1.07; F -0.90 1.19 1.40; H -1.93 1.15 0.72"}]}], "rates": {"°C": [100, 200, 300, 400], "log10_rate_constant_cm3_per_molecule_and_s": {"ωB97M-V": [-18.0, -17.1, -16.5, -16.0], "PW6B95-D3(BJ)": [-18.7, -17.6, -16.9, -16.4], "PBE0-D3(BJ)": [-18.0, -17.1, -16.4, -16.0], "r²SCAN-D4": [-15.8, -15.4, -15.1, -14.8], "CCSD(T)": [-18.7, -17.6, -16.9, -16.4], "range": [2.9, 2.2, 1.8, 1.6]}, "ωB97M-V_log10_chance_per_collision": [-8.8, -7.9, -7.3, -6.9], "ωB97M-V_limited_at_300_°C_by": "a saddle", "ωB97M-V_tunnelling_factor_at_the_highest_saddle": [1.2, 1.1, 1.1, 1.1]}, "run_times": ["search over shapes, conformers and spins, with the learned potential OrbMol-v2, 4 runs (2 to 5 atoms): 10 to 17 s each on 4 vCPUs (AMD EPYC).", "ωB97X-D3(BJ) relaxations and vibrations, and single points in four functionals, in PySCF, 2 runs (5 atoms): 177 to 203 s each on 8 vCPUs (AMD EPYC, Intel Xeon).", "ωB97X-D3(BJ) relaxations and vibrations, and single points in four functionals, in PySCF, 2 runs (2 atoms): 8 to 10 s each on 4 vCPUs (AMD EPYC).", "search for a reaction's path, with the learned potential OrbMol-v2, 2 runs (7 atoms): 153 to 268 s each on 16 vCPUs (AMD EPYC).", "ωB97X-D3(BJ) saddle search and vibrations, and single points in four functionals, in PySCF (7 atoms): 1,236 s on 8 vCPUs (AMD EPYC).", "CCSD(T) in a triple-zeta basis, and MP2 in that and a quadruple-zeta one, in PySCF, 3 runs (5 to 7 atoms): 265 to 443 s each on 8 vCPUs (AMD EPYC).", "CCSD(T) in a triple-zeta basis, and MP2 in that and a quadruple-zeta one, in PySCF, 2 runs (2 atoms): 4 s each on 4 vCPUs (AMD EPYC)."]}